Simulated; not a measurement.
{"subject": "a clean grain boundary", "material": "NiSi2 (fluorite)", "boundary": "Σ59 (7-13)[11-2] symmetric tilt boundary", "method": "Plane-wave PAW DFT in our DFT code, at 0 K, without vibrations or spin–orbit coupling. The cell is a periodic bicrystal of 102 atoms, with two equivalent boundaries about 12 Å apart. r²SCAN relaxed its atoms (to 0.01 eV/Å, from a shaken start in place of the program's test for saddles) and its third vector, with the other two held at r²SCAN's bulk lattice. The boundary's energy is the bicrystal's excess over the perfect crystal, on the same k-points in the plane. The work of separation is the energy to part one boundary into two faces in the same repeat, so it has no plastic work and no larger reconstruction. The faces are as the cut leaves them, and may keep part of the boundary. r²SCAN relaxed the faces on a coarser mesh, and their energy is on the bicrystal's. The values in PBEsol and RPBE are single points on r²SCAN's structures, scaled evenly to each method's own bulk volume. The bicrystal's mesh has 60 k-points, a Gaussian smearing of 0.15 eV is extrapolated to none, and the smooth cutoff's middle is 480 eV in r²SCAN, 450 eV in PBEsol and 450 eV in RPBE. The search for lower electronic states was on for these energies.", "search": "Potentials only proposed the structures. 2,878 trials, many with annealing, varied the grains' slide and the boundary's number of atoms, in repeats of up to 2 coincidence cells, at the crystal's own composition. Most ran on the learned potential NEP89, and the learned potential PET-MAD ranked the best. The first two searches, which were independent, ended on the same energy. r²SCAN relaxed 6 candidates, and this is the lowest that ended soundly, or the simplest within 0.003 J/m² plus 0.7% of it. The cut is the weakest that the potential found among 100 flat and wavy ones.", "lab_check": "Our energies of conducting compounds' boundaries have no lab check, as we found no usable measurement.", "our_tests": "These are of samples from all our crystals. Of 62 boundaries searched again, about three times as long and from other seeds, 4 fell by 3 to 5% in energy and no other by over 1%. In 30, grains 1.7 times as thick changed the energy by 1.3% on average (at most 6.5%), and the excess volume by 0.03 Å (10% of its mean). Relaxing 13 again, with no symmetry and the program's own tolerances and test for saddles, left 12 within 0.5%, while one grain of the other transformed. On six, VASP's r²SCAN was within 3% of our DFT code's in the work of separation, and in the energy within 4%, or 0.003 J/m² for a twin of 0.02.", "doubts": ["Its work of separation is an upper bound, as a larger repeat or a further search may find a weaker cut."], "geometry": {"relation": "The upper grain is the lower one turned by 180° about the boundary's normal.", "disorientation_deg": 46.0, "lower_grain's_directions": {"x": "[11-2]", "y": "[-1 17 8]"}, "r²SCAN_lattice_constants_A": [5.386, 5.386, 5.386], "in_series": ["symmetric tilt about [11-2], at 85.1° (the tilt angle, which is 0° on (1-10))"]}, "boundary_energy_J_m2": {"r²SCAN": 1.081, "PBEsol": 1.069, "RPBE": 0.905}, "work_of_separation_J_m2": {"r²SCAN": 1.82, "PBEsol": 2.06, "RPBE": 1.35}, "agreement": "The methods agree on the sign of the boundary's energy, and span 16% of r²SCAN's value. The methods agree on the sign of the work of separation, and span 39% of r²SCAN's value.", "r²SCAN_form": {"about": "A bond joins unlike atoms within 2.92 Å, so any between like atoms go uncounted. An atom is disturbed if its nearest shells, of twelve or more atoms, lie, as a root mean square, over a tenth of the shortest bond from their places in either grain. A hole's radius is the distance from its middle to the nearest nucleus. Counts are for one boundary.", "excess_volume_A3_per_A2": 0.38, "repeat_in_coincidence_cells": 1, "repeat's_area_A2": 55.7, "the_boundary's_plane_is": "no mirror or glide plane", "disturbed_atoms_per_nm2": 52.1, "net_bonds_missing_per_nm2": 12.6, "bonds_cut_in_separation_per_nm2": 14.4, "shortest_distances_A": {"bicrystal": {"Ni–Ni": 2.6, "Ni–Si": 2.2, "Si–Si": 2.37}, "bulk": {"Ni–Ni": 3.81, "Ni–Si": 2.33, "Si–Si": 2.69}}, "roomiest_hole's_radius_A": {"bicrystal": 2.38, "bulk": 2.33}}, "r²SCAN_sites": {"about": "The 12 most disturbed of the boundary's unlike sites, and then the bulk's.", "columns": ["element", "height_over_the_boundary_A", "in_each_repeat", "bonds", "shortest_bond_A", "mean_bond_A", "voronoi_volume_A3", "bader_charge_e"], "rows": [["Si", 0.41, 1, 2, 2.27, 2.46, 15.4, 0.15], ["Ni", -0.5, 1, 6, 2.2, 2.25, 13.2, -0.99], ["Si", -0.29, 1, 3, 2.29, 2.34, 14.1, 0.17], ["Si", -0.55, 1, 3, 2.25, 2.28, 14.4, 0.35], ["Si", -0.48, 1, 5, 2.3, 2.49, 15.8, 0.38], ["Ni", -1.01, 1, 7, 2.29, 2.4, 13.2, -0.66], ["Ni", 0.78, 1, 6, 2.23, 2.33, 13.7, -0.59], ["Si", -1.3, 1, 3, 2.24, 2.31, 15.1, 0.4], ["Si", -1.6, 1, 3, 2.3, 2.33, 14.6, 0.33], ["Si", 0.92, 1, 4, 2.3, 2.48, 16.3, 0.3], ["Si", 1.66, 1, 3, 2.3, 2.33, 15.6, 0.34], ["Ni", -1.78, 1, 7, 2.28, 2.33, 11.6, -0.81], ["Ni", "bulk", null, 8, 2.33, 2.33, 11.0, -0.98], ["Si", "bulk", null, 4, 2.33, 2.33, 14.0, 0.49]]}, "r²SCAN_other_forms": [{"repeat_in_coincidence_cells": 1, "boundary_energy_J_m2": 1.083, "excess_volume_A3_per_A2": 0.28}, {"repeat_in_coincidence_cells": 2, "boundary_energy_J_m2": 1.115, "excess_volume_A3_per_A2": 0.34}], "r²SCAN_structure": {"about": "The relaxed bicrystal, in Cartesian Å. One boundary lies at z = 12.30, and the other at about 0.", "cell": [[6.597, 0.0, 0.0], [1.099, 8.445, 0.0], [0.0, 0.0, 24.595]], "atoms": ["Si 3.08 6.38 0.41", "Ni 4.65 0.56 0.78", "Si 1.22 3.40 0.92", "Si 0.21 0.96 1.42", "Ni 3.48 3.98 1.47", "Si 6.75 7.05 1.66", "Si 5.74 4.52 1.87", "Ni 2.33 7.46 2.27", "Si 4.57 2.14 2.36", "Si 4.55 8.16 2.61", "Ni 6.77 2.70 2.97", "Si 3.45 5.65 3.08", "Si 2.38 3.26 3.36", "Ni 5.66 6.25 3.53", "Si 1.26 0.80 3.73", "Si 1.26 6.77 4.13", "Ni 3.44 1.38 4.29", "Si 6.74 4.41 4.47", "Si 5.63 1.96 4.81", "Ni 2.36 4.91 5.02", "Si 5.64 7.96 5.11", "Si 4.55 5.54 5.46", "Ni 0.14 0.09 5.65", "Si 3.42 3.07 5.88", "Si 2.32 0.66 6.21", "Ni 5.61 3.69 6.38", "Si 2.34 6.67 6.52", "Si 1.22 4.21 6.89", "Ni 4.53 7.25 7.04", "Si 6.71 1.81 7.22", "Si 6.72 7.83 7.58", "Ni 2.29 2.36 7.83", "Si 5.59 5.40 7.96", "Si 4.49 2.97 8.29", "Ni 1.20 5.95 8.38", "Si 3.42 0.49 8.65", "Si 3.39 6.52 8.98", "Ni 5.61 1.13 9.10", "Si 2.25 4.12 9.36", "Si 1.18 1.64 9.75", "Ni 4.45 4.67 9.85", "Si 1.22 7.65 10.03", "Si 6.68 5.22 10.32", "Ni 3.41 8.20 10.52", "Si 5.63 2.82 10.70", "Si 4.54 0.25 11.00", "Ni 1.18 3.43 11.29", "Si 3.36 3.96 11.74", "Ni 6.63 6.85 11.79", "Si 4.39 6.33 11.82", "Si 2.35 1.50 12.01", "Si 4.62 2.06 12.71", "Ni 3.05 7.89 13.08", "Si 6.48 5.05 13.22", "Si 7.48 7.49 13.71", "Ni 4.22 4.46 13.77", "Si 0.95 1.39 13.95", "Si 1.96 3.93 14.17", "Ni 5.36 0.98 14.56", "Si 3.12 6.31 14.65", "Si 3.14 0.29 14.91", "Ni 0.93 5.74 15.27", "Si 4.25 2.80 15.37", "Si 5.32 5.19 15.66", "Ni 2.04 2.20 15.83", "Si 6.44 7.65 16.03", "Si 6.44 1.68 16.43", "Ni 4.26 7.06 16.59", "Si 0.95 4.03 16.77", "Si 2.06 6.48 17.11", "Ni 5.33 3.53 17.32", "Si 2.06 0.48 17.40", "Si 3.15 2.91 17.76", "Ni 7.56 8.35 17.95", "Si 4.27 5.37 18.18", "Si 5.37 7.78 18.50", "Ni 2.09 4.76 18.68", "Si 5.36 1.77 18.82", "Si 6.48 4.23 19.19", "Ni 3.16 1.19 19.34", "Si 0.98 6.63 19.52", "Si 0.97 0.62 19.88", "Ni 5.40 6.09 20.13", "Si 2.11 3.05 20.25", "Si 3.21 5.48 20.59", "Ni 6.50 2.49 20.68", "Si 4.28 7.96 20.95", "Si 4.30 1.92 21.28", "Ni 2.08 7.32 21.40", "Si 5.45 4.32 21.65", "Si 6.51 6.80 22.05", "Ni 3.24 3.77 22.15", "Si 6.48 0.79 22.33", "Si 1.02 3.23 22.61", "Ni 4.28 0.24 22.82", "Si 2.06 5.62 23.00", "Si 3.15 8.19 23.30", "Ni 6.52 5.01 23.59", "Si 4.34 4.49 24.04", "Ni 1.07 1.60 24.09", "Si 3.30 2.12 24.11", "Si 5.35 6.94 24.30"]}, "run_times": ["search for the boundary's low forms, on the learned potential NEP89 (in LAMMPS) and the learned potential PET-MAD, 4 runs: 1,178 to 1,597 s each on 16 vCPUs (AMD EPYC, Intel Xeon).", "r²SCAN relaxation of the bulk, in our DFT code (3 atoms): 19 s on 16 vCPUs (AMD EPYC).", "r²SCAN relaxation of one form of the boundary, with single points of it and of the perfect crystal, in our DFT code (204 atoms): 573 s on 32 vCPUs (AMD EPYC).", "r²SCAN relaxation of one form of the boundary, with single points of it and of the perfect crystal, in our DFT code, 5 runs (102 to 108 atoms): 446 to 514 s each on 16 vCPUs (AMD EPYC, Intel Xeon).", "r²SCAN single points of the bicrystal and the perfect crystal, in our DFT code, 3 runs (102 to 204 atoms): 413 to 1,567 s each on 32 vCPUs (AMD EPYC, Intel Xeon).", "search for the weakest cut, on the learned potential PET-MAD (102 atoms): 209 s on 16 vCPUs (AMD EPYC).", "r²SCAN relaxation and single point of the cleaved cell, in our DFT code (102 atoms): 567 s on 32 vCPUs (AMD EPYC).", "PBEsol relaxation of the bulk, in our DFT code (3 atoms): 17 s on 16 vCPUs (AMD EPYC).", "PBEsol single points of the bicrystal and the perfect crystal, in our DFT code (102 atoms): 292 s on 16 vCPUs (AMD EPYC).", "PBEsol single point of the cleaved cell, in our DFT code (102 atoms): 228 s on 32 vCPUs (AMD EPYC).", "RPBE relaxation of the bulk, in our DFT code (3 atoms): 24 s on 16 vCPUs (AMD EPYC).", "RPBE single points of the bicrystal and the perfect crystal, in our DFT code (102 atoms): 420 s on 16 vCPUs (AMD EPYC).", "RPBE single point of the cleaved cell, in our DFT code (102 atoms): 380 s on 32 vCPUs (Intel Xeon)."]}